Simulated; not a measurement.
{"material": "Fd-3m C(111) on Pnma MgB₄(100)", "family": "junctions of semiconductors and insulators", "design": {"substrate": "MgB4", "film": "C", "fit": 1}, "method": "One abrupt interface between two stoichiometric slabs in vacuum, at 0 K, with the film strained to the substrate. Indices are on the axes of each space group's standard setting. Each crystal was relaxed beforehand in r²SCAN+rVV10 in VASP. The learned potential PET-MAD ranked its faces and endings, and with D3 chose the arrangement, and but for magnetic metals and some other magnets set the film's thinning and inner displacements and each slab's far face, which DFT holds as they are. r²SCAN+rVV10 in our DFT code (PAW, 480 eV, dipole correction) relaxed up to 6 Å on each side of the interface, and the same atoms of each slab alone, for up to three pairs of endings. The values are those of the pair with the highest work of separation less the cost of its two cuts, which is the potential's less what the bare slabs gain in DFT. A bare slab of diamond, Si, Ge or SiC is then run again, as a single point, from parallel spins on its atoms that lack a fourth neighbour. If that lowers it by over 0.02 J/m², the joined cell is run from the same start. A cell that spin lowers by over 0.005 J/m², and leaves with a force of over 0.3 eV/Å, is relaxed again with it, and each cell's lowest state counts. That is done for the first pair of endings, and for any other that trails it by less than the first's bare slabs gain plus 0.15 J/m², and their ranking then counts each joined cell's gain too. Band edges are those of the unstrained bulk crystals in HSE06, plus any spin–orbit shift, lined up by the atoms' potentials in each slab's middle, and followed to the interface along any field there. A bare slab's levels follow its field only until a band edge reaches the Fermi level, but the dipole follows it all the way, as the joined cell's levels do.", "check_against_measurements": {"summary": "The valence offsets were compared with published measurements on 103 pairs, whatever face was measured, and the conduction offsets on 40, many of them derived from measured gaps. They were 0.91 and 0.93 eV off (root mean square). Half of the valence offsets were within 0.38 eV, but 19 missed by over 1 eV, and the worst by 3.9 eV. Sorted afterwards, those with a face that is said to be made neutral by a partly filled plane, or with a warning of a field, did no better than predicting no change, and those with a gap of over 6 eV were about 1.2 eV off. The work and the dipole are unchecked. About a fifth of the library was added after this comparison: most of its magnets, ordered alloys and semimetals, every crystal of over 24 atoms, and those with Pr, Nd or a noble gas.", "properties": {"valence offset": {"bar": "missed, with a mean error in a change of 0.92 eV, against a bar of 0.35 and 1.76 for predicting no change", "least_change_taken_as_resolved": "0.95 eV"}, "conduction offset": {"bar": "missed, with a mean error in a change of 0.70 eV, against a bar of 0.35 and 1.42 for predicting no change", "least_change_taken_as_resolved": "0.95 eV"}}}, "known_limit": "Our DFT code often warns that a k-mesh, which is shifted off Γ, lacks the crystal's symmetry. For 107 bulk crystals with that warning, the HSE06 gaps were within 0.1 eV of VASP's. Its effect on the slabs is untested.", "warnings": ["Nothing tests how far the two crystals would react in time, or whether this interface could be grown. Other faces, endings or oxygen contents can give very different values."], "caution": "Some of these results are doubtful; see the notes after them.", "substrate": {"formula": "MgB4", "space_group": "Pnma", "lattice_lengths_A": [5.467, 4.377, 7.393], "face": "(100)", "cells_in_the_ending": 1, "outer_planes_before_relaxing": "MgB, B₂ at 0.5 Å, B at 1.0 Å, B at 1.3 Å", "on_the_relaxed_bare_face": "each element's outermost atom lies at a depth of 0.0 Å for B and 0.0 Å for Mg", "hse06_gap_eV": 0.66, "r2scan_rvv10_gap_without_spin_orbit_coupling_eV": 0.44, "spin_orbit_coupling_included": false, "bare_ionisation_energy_eV": null, "bare_electron_affinity_eV": null}, "film": {"formula": "C", "space_group": "Fd-3m", "lattice_lengths_A": [3.559, 3.559, 3.559], "face": "(111)", "cells_in_the_ending": 1, "outer_planes_before_relaxing": "C, C at 0.5 Å, C at 2.1 Å, C at 2.6 Å", "note": "The lattice lengths are the unstrained crystal's, and the bare levels the strained film's.", "hse06_gap_eV": 5.3, "r2scan_rvv10_gap_without_spin_orbit_coupling_eV": 4.34, "spin_orbit_coupling_included": false, "bare_ionisation_energy_eV": 6.43, "bare_electron_affinity_eV": 1.13}, "fit": "6 cells of C(111) on 1 of MgB₄(100), with [1-21] along [010], in 32.4 Å² and 170 atoms; the film is strained by +0.4% and −2.1% in the plane and +0.2% along its normal", "values": {"valence_offset_eV": -1.69, "conduction_offset_eV": 2.95, "work_of_separation_J_per_m2": null, "shortest_distance_across_A": 1.66, "interface_dipole_eV": 1.78, "alignment": "straddling (type I), with the lower conduction edge in MgB₄ and the higher valence edge in MgB₄"}, "standard_errors": {}, "definitions": {"valence_offset_eV": "The film's valence edge less the substrate's.", "conduction_offset_eV": "The film's conduction edge less the substrate's.", "work_of_separation_J_per_m2": "The energy to part the interface into two relaxed slabs, with the film still strained.", "shortest_distance_across_A": "The shortest distance between an atom of the substrate and one of the film.", "interface_dipole_eV": "How far joining raises the film's levels against the substrate's, from where a common vacuum level puts them."}, "search": ["MgB₄ ends, before relaxing and in one cell of its face, in MgB, B₂ at 0.5 Å, B at 1.0 Å, B at 1.3 Å", "C ends, before relaxing and in one cell of its face, in C, C at 0.5 Å, C at 2.1 Å, C at 2.6 Å", "the far face of C, away from the interface, is capped with hydrogen, which the count of atoms includes"], "other_endings": [], "bonding": "shortest distance across 1.66 Å (C–B, the film's atom first); contacts within 1.17 times their covalent radii and 0.7 Å of both atoms' shortest: C–B 9.3 per nm² at 1.66–1.74 Å, C–Mg 9.3 per nm² at 2.27–2.31 Å", "structure": {"cell_A": [[4.377, 0.0, 0.0], [0.0, 7.393, 0.0], [0.0, 0.0, 50.4]], "symbols": "Mg B B B B B B B B Mg Mg B B B B B B B B Mg Mg B B B B B B B B Mg Mg B B B B B B B B Mg Mg B B B B B B B B Mg Mg B B B B B B B B Mg Mg B B B B B B B B Mg Mg B B B B B B B B Mg C C C C C C C C C C C C C C H C C C C C C C C C C C C C C H C C C C C C C C C C C C C C H C C C C C C C C C C C C C C H C C C C C C C C C C C C C C H C C C C C C C C C C C C C C H", "substrate_atoms": 80, "positions_from_the_learned_potential_A": [[1.1, 6.39, 7.12], [1.09, 2.84, 7.12], [0.28, 4.25, 7.15], [1.9, 4.25, 7.15], [1.09, 1.24, 7.61], [3.28, 5.04, 7.58], [4.12, 0.55, 8.37], [2.45, 0.55, 8.37], [3.28, 6.38, 8.66], [3.28, 2.72, 8.34], [1.1, 4.65, 9.42], [1.09, 1.08, 9.44], [0.25, 6.91, 9.75], [1.93, 6.91, 9.74], [1.09, 2.53, 10.3], [3.28, 6.22, 10.52], [4.12, 3.22, 11.03], [2.45, 3.23, 11.03], [3.28, 4.79, 11.49], [3.28, 1.03, 11.53], [1.09, 6.37, 12.02], [1.09, 2.6, 12.06], [0.25, 4.16, 12.5], [1.93, 4.16, 12.5], [1.09, 1.13, 12.98], [3.28, 4.82, 13.3], [4.12, 0.46, 13.78], [2.44, 0.46, 13.78], [3.28, 6.3, 14.22], [3.28, 2.67, 14.26], [1.09, 4.72, 14.75], [1.09, 1.09, 14.79], [0.25, 6.93, 15.24], [1.93, 6.93, 15.24], [1.09, 2.57, 15.71], [3.28, 6.27, 16.03], [4.12, 3.23, 16.51], [2.44, 3.23, 16.51], [3.28, 4.79, 16.95], [3.28, 1.03, 17.0], [1.09, 6.37, 17.48], [1.09, 2.6, 17.53], [0.25, 4.16, 17.97], [1.93, 4.16, 17.97], [1.09, 1.13, 18.45], [3.28, 4.82, 18.77], [4.12, 0.46, 19.24], [2.44, 0.46, 19.24], [3.28, 6.3, 19.69], [3.28, 2.67, 19.73], [1.09, 4.72, 20.22], [1.09, 1.09, 20.26], [0.25, 6.93, 20.7], [1.93, 6.93, 20.7], [1.09, 2.57, 21.18], [3.28, 6.27, 21.5], [4.12, 3.23, 21.98], [2.44, 3.23, 21.98], [3.28, 4.79, 22.42], [3.28, 1.03, 22.46], [1.1, 6.37, 23.06], [1.1, 2.63, 23.01], [0.26, 4.16, 23.46], [1.93, 4.16, 23.46], [1.09, 1.2, 23.94], [3.28, 4.82, 24.21], [4.12, 0.52, 24.69], [2.43, 0.51, 24.69], [3.28, 6.34, 24.98], [3.14, 2.74, 25.34], [0.94, 4.71, 26.08], [1.08, 1.05, 25.78], [0.25, 6.88, 26.04], [1.92, 6.81, 26.02], [0.92, 2.37, 26.92], [3.31, 6.1, 26.79], [3.87, 2.98, 27.72], [2.07, 3.38, 27.73], [3.38, 4.69, 27.72], [2.92, 0.89, 27.55], [3.06, 6.17, 42.18], [3.8, 4.93, 41.7], [3.8, 4.93, 40.15], [2.34, 4.93, 39.64], [2.34, 4.93, 38.1], [3.07, 6.17, 37.59], [3.07, 6.17, 36.04], [3.8, 4.93, 35.53], [3.8, 4.93, 33.98], [2.34, 4.93, 33.47], [2.35, 4.93, 31.92], [3.08, 6.17, 31.42], [3.07, 6.19, 29.81], [3.75, 4.92, 29.31], [3.06, 6.17, 43.28], [3.06, 1.24, 42.18], [3.8, 0.0, 41.7], [3.8, 0.0, 40.15], [2.34, 0.0, 39.64], [2.34, 0.01, 38.1], [3.07, 1.24, 37.59], [3.07, 1.24, 36.04], [3.8, 0.01, 35.53], [3.8, 0.01, 33.98], [2.34, 0.01, 33.47], [2.34, 0.01, 31.91], [3.08, 1.25, 31.41], [3.08, 1.25, 29.81], [3.8, 0.01, 29.36], [3.06, 1.24, 43.28], [0.87, 0.0, 42.18], [1.61, 6.17, 41.7], [1.61, 6.17, 40.15], [0.15, 6.17, 39.64], [0.16, 6.17, 38.1], [0.89, 0.01, 37.59], [0.88, 0.01, 36.04], [1.61, 6.17, 35.53], [1.61, 6.17, 33.98], [0.16, 6.17, 33.47], [0.16, 6.16, 31.91], [0.89, 7.39, 31.5], [0.87, 0.0, 29.61], [1.61, 6.18, 29.48], [0.87, 0.0, 43.28], [3.06, 3.7, 42.18], [3.8, 2.47, 41.7], [3.8, 2.47, 40.15], [2.34, 2.47, 39.64], [2.34, 2.47, 38.1], [3.07, 3.7, 37.59], [3.07, 3.7, 36.04], [3.8, 2.47, 35.53], [3.8, 2.47, 33.98], [2.34, 2.47, 33.47], [2.35, 2.47, 31.93], [3.08, 3.7, 31.43], [3.09, 3.71, 29.92], [3.84, 2.53, 29.34], [3.06, 3.7, 43.28], [0.87, 2.47, 42.18], [1.61, 1.24, 41.7], [1.61, 1.24, 40.15], [0.15, 1.24, 39.64], [0.16, 1.24, 38.1], [0.89, 2.47, 37.59], [0.88, 2.47, 36.04], [1.61, 1.24, 35.53], [1.61, 1.24, 33.98], [0.16, 1.24, 33.47], [0.16, 1.23, 31.91], [0.89, 2.47, 31.41], [0.91, 2.46, 29.84], [1.61, 1.25, 29.38], [0.87, 2.47, 43.28], [0.87, 4.93, 42.18], [1.61, 3.7, 41.7], [1.61, 3.7, 40.15], [0.15, 3.7, 39.64], [0.16, 3.7, 38.1], [0.89, 4.93, 37.59], [0.88, 4.93, 36.04], [1.61, 3.7, 35.53], [1.61, 3.7, 33.98], [0.16, 3.7, 33.47], [0.16, 3.7, 31.92], [0.89, 4.92, 31.4], [0.89, 4.93, 29.74], [1.67, 3.67, 29.33], [0.87, 4.93, 43.28]], "relaxed_positions_A": [[1.1, 6.39, 7.12], [1.09, 2.84, 7.12], [0.28, 4.25, 7.15], [1.9, 4.25, 7.15], [1.09, 1.24, 7.61], [3.28, 5.04, 7.58], [4.12, 0.55, 8.37], [2.45, 0.55, 8.37], [3.28, 6.38, 8.66], [3.28, 2.72, 8.34], [1.1, 4.65, 9.42], [1.09, 1.08, 9.44], [0.25, 6.91, 9.75], [1.93, 6.91, 9.74], [1.09, 2.53, 10.3], [3.28, 6.22, 10.52], [4.12, 3.22, 11.03], [2.45, 3.23, 11.03], [3.28, 4.79, 11.49], [3.28, 1.03, 11.53], [1.09, 6.37, 12.02], [1.09, 2.6, 12.06], [0.25, 4.16, 12.5], [1.93, 4.16, 12.5], [1.09, 1.13, 12.98], [3.28, 4.82, 13.3], [4.12, 0.46, 13.78], [2.44, 0.46, 13.78], [3.28, 6.3, 14.22], [3.28, 2.67, 14.26], [1.09, 4.72, 14.75], [1.09, 1.09, 14.79], [0.25, 6.93, 15.24], [1.93, 6.93, 15.24], [1.09, 2.57, 15.71], [3.28, 6.27, 16.03], [4.12, 3.23, 16.51], [2.44, 3.23, 16.51], [3.28, 4.79, 16.95], [3.28, 1.03, 17.0], [1.09, 6.37, 17.48], [1.09, 2.6, 17.53], [0.25, 4.16, 17.97], [1.93, 4.16, 17.97], [1.09, 1.13, 18.45], [3.28, 4.82, 18.77], [4.12, 0.46, 19.24], [2.44, 0.46, 19.24], [3.28, 6.3, 19.69], [3.28, 2.67, 19.73], [1.09, 4.72, 20.22], [1.09, 1.09, 20.26], [0.25, 6.93, 20.7], [1.93, 6.93, 20.7], [1.09, 2.57, 21.18], [3.28, 6.27, 21.5], [4.12, 3.23, 21.98], [2.44, 3.23, 21.98], [3.28, 4.79, 22.42], [3.28, 1.03, 22.46], [1.09, 6.37, 23.04], [1.09, 2.63, 22.99], [0.26, 4.17, 23.43], [1.92, 4.17, 23.44], [1.08, 1.19, 23.91], [3.28, 4.82, 24.22], [4.1, 0.51, 24.68], [2.42, 0.49, 24.68], [3.27, 6.33, 25.02], [3.04, 2.72, 25.25], [0.82, 4.74, 25.99], [1.07, 1.05, 25.73], [0.23, 6.91, 26.06], [1.9, 6.82, 26.03], [0.9, 2.35, 26.87], [3.27, 6.13, 26.81], [3.94, 3.02, 27.72], [1.89, 3.43, 27.74], [3.38, 4.69, 27.75], [2.86, 0.9, 27.59], [3.01, 6.17, 42.22], [3.74, 4.94, 41.74], [3.74, 4.94, 40.19], [2.28, 4.94, 39.68], [2.29, 4.94, 38.14], [3.02, 6.17, 37.63], [3.02, 6.17, 36.08], [3.75, 4.94, 35.57], [3.75, 4.94, 34.02], [2.29, 4.94, 33.51], [2.29, 4.94, 31.97], [3.03, 6.17, 31.46], [3.02, 6.17, 29.87], [3.71, 4.93, 29.36], [3.0, 6.17, 43.32], [3.01, 1.24, 42.22], [3.74, 0.01, 41.74], [3.74, 0.01, 40.19], [2.28, 0.01, 39.68], [2.29, 0.01, 38.14], [3.02, 1.24, 37.63], [3.02, 1.24, 36.08], [3.75, 0.01, 35.57], [3.75, 0.01, 34.02], [2.29, 0.01, 33.51], [2.29, 0.01, 31.96], [3.02, 1.26, 31.46], [3.03, 1.26, 29.86], [3.75, 0.01, 29.49], [3.0, 1.24, 43.32], [0.82, 0.01, 42.22], [1.55, 6.17, 41.74], [1.55, 6.17, 40.19], [0.1, 6.17, 39.68], [0.1, 6.17, 38.14], [0.83, 0.01, 37.63], [0.83, 0.01, 36.08], [1.56, 6.17, 35.57], [1.56, 6.17, 34.02], [0.1, 6.17, 33.51], [0.1, 6.17, 31.96], [0.83, 7.41, 31.47], [0.84, 0.02, 29.84], [1.56, 6.18, 29.5], [0.82, 0.01, 43.32], [3.01, 3.71, 42.22], [3.74, 2.48, 41.74], [3.74, 2.48, 40.19], [2.28, 2.48, 39.68], [2.29, 2.48, 38.14], [3.02, 3.71, 37.63], [3.02, 3.71, 36.08], [3.75, 2.48, 35.57], [3.75, 2.48, 34.02], [2.29, 2.48, 33.51], [2.29, 2.48, 31.97], [3.02, 3.72, 31.46], [3.03, 3.71, 29.94], [3.79, 2.53, 29.38], [3.0, 3.71, 43.32], [0.82, 2.48, 42.22], [1.55, 1.24, 41.74], [1.55, 1.24, 40.19], [0.1, 1.24, 39.68], [0.1, 1.24, 38.14], [0.83, 2.48, 37.63], [0.83, 2.48, 36.08], [1.56, 1.24, 35.57], [1.56, 1.24, 34.02], [0.1, 1.24, 33.51], [0.1, 1.25, 31.96], [0.84, 2.48, 31.45], [0.85, 2.48, 29.88], [1.57, 1.25, 29.43], [0.82, 2.48, 43.32], [0.82, 4.94, 42.22], [1.55, 3.71, 41.74], [1.55, 3.71, 40.19], [0.1, 3.71, 39.68], [0.1, 3.71, 38.14], [0.83, 4.94, 37.63], [0.83, 4.94, 36.08], [1.56, 3.71, 35.57], [1.56, 3.71, 34.02], [0.1, 3.71, 33.51], [0.1, 3.71, 31.96], [0.83, 4.94, 31.44], [0.83, 4.93, 29.82], [1.61, 3.68, 29.36], [0.82, 4.94, 43.32]], "largest_force_eV_per_A": 0.254}, "spins_of_the_dangling_bonds": ["from a start with parallel spins, and in our DFT code's spheres, the 6 atoms with dangling bonds on C's joining face keep 0.36 µB when it's bare, and 0.00 to 0.31 µB in the joined cell", "spin on the dangling bonds of its joining face lowers C's bare slab by 1.26 J/m², once it's relaxed again", "starting the dangling bonds with spin lowers the joined cell by 0.12 J/m², once it's relaxed again"], "notes_on_the_results": {"warnings": ["Alone, the slab of MgB₄ has states deep in its gap, as a face that isn't fully reconstructed does. Its bare levels, the dipole and the work may therefore be far from a real surface's, and so may the line-up where the crystals hardly bond.", "Alone, the slab of C has states deep in its gap, as a face that isn't fully reconstructed does. Its bare levels, the dipole and the work may therefore be far from a real surface's, and so may the line-up where the crystals hardly bond.", "The joined cell has next to no gap in r²SCAN, so the offsets depend on how the states there are filled.", "Alone, the slab of MgB₄ has rearranged, moving an atom of Mg by 1.4 Å. Its bare levels are that slab's, and the work is measured against it.", "The dangling bonds' spins were started only in the collinear ways that the method names, on structures that were found without them. r²SCAN often favours magnetism too much, and the real face may have none."], "why_null": "Values of work_of_separation_J_per_m2, bare_ionisation_energy_eV and bare_electron_affinity_eV that aren't known to be sound are left out."}, "run_times": ["structure search with the learned potential PET-MAD and D3 (170 atoms): 600 s on 16 vCPUs (AMD EPYC).", "r²SCAN+rVV10 potentials and edges of a bulk crystal in our DFT code, 2 runs (2 to 20 atoms): 4 to 7 s each on 16 vCPUs (AMD EPYC).", "HSE06 band edges of a bulk crystal in our DFT code, 2 runs (2 to 20 atoms): 4 to 6 s each on 16 vCPUs (AMD EPYC).", "r²SCAN+rVV10 relaxation of a slab in our DFT code, 5 runs (80 to 170 atoms): 89 to 598 s each on 16 vCPUs (AMD EPYC, Intel Xeon).", "r²SCAN+rVV10 single point of a slab in our DFT code, 3 runs (80 to 170 atoms): 31 to 197 s each on 16 vCPUs (AMD EPYC, Intel Xeon).", "r²SCAN+rVV10 single point of a slab, from further starts of its spins, in our DFT code, 4 runs (90 to 170 atoms): 39 to 1,326 s each on 16 vCPUs (AMD EPYC, Intel Xeon).", "r²SCAN+rVV10 relaxation of a slab, from further starts of its spins, in our DFT code, 3 runs (90 to 170 atoms): 122 to 930 s each on 16 vCPUs (AMD EPYC, Intel Xeon).", "HSE06 band edges of MgB₄, at listed points and over the zone, in our DFT code (20 atoms): 13 s on 16 vCPUs (AMD EPYC).", "HSE06 band edges of C, at listed points and over the zone, in our DFT code (2 atoms): 6 s on 16 vCPUs (AMD EPYC)."]}